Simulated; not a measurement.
{"formula": "Fr2SnBrCl5", "space_group": "I4mm", "property": "relaxed structure and formation energy", "method": {"name": "r²SCAN+rVV10", "program": "dft", "known_error": "On compounds with a large volume per atom in our tests, it missed measured formation enthalpies by 0.06 eV per atom and volumes by 1.7% on average."}, "notes": ["A learned potential took the relaxation's first steps, and DFT finished it. No distortion of lower symmetry was looked for, except any that an order of spins or orbitals brings, so the crystal may be unstable against one.", "The values with spin–orbit coupling rest on a further run, with no atom moved. All the others leave it out.", "The hull is built from a list of measured and predicted phases of these elements, in the same method. Most of those were relaxed by a learned potential and then loosely by DFT, which in a few left the potential's cell as it was.", "A label such as Cl1 counts that element's sites, in the structure's order.", "Our list of phases has no other structure of this formula, so none was compared.", "Nearly all the compounds of Fr from which the hull is built are copies of like elements' compounds, so a missing competing phase is likelier than usual.", "Francium has no stable isotope, so this crystal is radioactive.", "The gap of a halide in r²SCAN+rVV10 is typically 25 to 35% too narrow, by our tests.", "With spin–orbit coupling a gap in r²SCAN+rVV10 is usually too narrow, so it needn't be nearer the real one than the gap without."], "structure": {"cell": {"a": 7.507, "c": 10.339}, "sites": [["Fr", "4b", 0, 0.5, 0], ["Sn", "2a", 0, 0, 0.2505], ["Br", "2a", 0, 0, 0.5026], ["Cl", "2a", 0, 0, 0.0137], ["Cl", "8c", 0.2318, 0.2318, 0.2503]], "relaxed_in": "r²SCAN+rVV10", "before_relaxation": {"source": "a guess, made by putting other elements into another crystal's structure, with its cell estimated from like compounds, by learned potentials and a fit to DFT's volumes", "space_group": "I4mm", "cell": {"a": 7.617, "c": 10.567}, "sites": [["Fr", "4b", 0, 0.5, 0], ["Sn", "2a", 0, 0, 0.2486], ["Br", "2a", 0, 0, 0.4991], ["Cl", "2a", 0, 0, 0.0138], ["Cl", "8c", 0.2314, 0.2314, 0.2487]]}}, "values": {"formation_energy_eV_per_atom": -1.779, "energy_above_hull_meV_per_atom": 3, "band_gap_eV": 2.66, "gap_is_direct": true, "least_direct_gap_eV": 2.66, "density_g_per_cm3": 4.69, "volume_Å3_per_atom": 32.37, "magnetic_order": "none", "formation_energy_with_spin_orbit_eV_per_atom": -1.776, "band_gap_with_spin_orbit_eV": 2.52, "least_direct_gap_with_spin_orbit_eV": 2.52, "dimensions_of_bonding": 3, "is_polar": true, "nearest_neighbours_Å": {"Sn–Cl": 2.45, "Sn–Br": 2.61, "Fr–Cl": 3.71}, "neighbours": {"Fr": "10 Cl (8 at 3.71 and 2 at 3.76 Å) and 2 Br at 3.75 Å [FrCl₁₀Br₂ cuboctahedron]", "Sn": "5 Cl (1 at 2.45 and 4 at 2.46 Å) and 1 Br at 2.61 Å [SnCl₅Br octahedron]", "Br": "1 Sn at 2.61 Å and 4 Fr at 3.75 Å", "Cl1": "1 Sn at 2.45 Å and 4 Fr at 3.76 Å", "Cl2": "1 Sn at 2.46 Å and 4 Fr at 3.71 Å"}, "lowest_mixture_of_other_formulas": [{"formula": "Fr2SnCl6", "space_group": "Fm-3m", "share_of_atoms": 0.833, "formation_energy_eV_per_atom": -1.851, "structure_is_by_analogy": true}, {"formula": "Fr2SnBr6", "space_group": "Fm-3m", "share_of_atoms": 0.167, "formation_energy_eV_per_atom": -1.433, "structure_is_by_analogy": true}], "energy_above_that_mixture_meV_per_atom": 3}, "notes_on_the_results": {"notes": ["The formation energy is relative to bcc Fr (a calculated form, as the solid has never been made), grey Sn, solid Br₂ and Cl₂ molecules.", "The relaxed crystal is itself among the listed phases, one built by analogy with a form of Cs₂SnBrCl₅.", "No moments survive from a start with parallel spins.", "The band gap is direct, at Γ."]}, "run_times": {"relaxation_and_ground_state": ["The learned potential PET-MAD, first guess at the structure, which DFT may not use (9 atoms): 13 s on 4 vCPUs (AMD EPYC).", "r²SCAN+rVV10 single point, 3 runs (9 atoms): from 22 s (3×3×3 k-mesh) to 84 s (3×3×3 k-mesh, spin-polarised) on 4 vCPUs, summing to 2.2 min.", "r²SCAN+rVV10 relaxation (9 atoms, 3×3×3 k-mesh, 5 steps): 99 s on 4 vCPUs (Intel Xeon).", "r²SCAN+rVV10 single point with band energies, 2 runs (9 atoms, 3×3×3 k-mesh): 42 s (bands at 10 k-points) and 59 s (bands at 37 k-points) on 4 vCPUs (Intel Xeon).", "r²SCAN+rVV10+SOC single point with band energies, 2 runs (9 atoms, 3×3×3 k-mesh): 34 s (bands at 9 k-points) and 71 s (with a search for the band edges over many further k-points) on 16 vCPUs (Intel Xeon).", "Together these used 51 vCPU-minutes."]}}